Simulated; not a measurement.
{"property": "local vibrational modes of a defect", "host": "wurtzite ZnO", "formula": "ZnO", "defect": "Cu on a site of Zn paired with N on a site of O", "symbol": "Cu_Zn–N_O", "charge": "0", "space_group_of_the_host": "P6_3mc", "series": ["Local modes of N on a site of O paired with another defect, in wurtzite ZnO", "Local modes of Cu_Zn–N_O in wurtzite ZnO, by charge", "Local modes of Cu_Zn–N_O(0) across hosts"], "method": "Every value is calculated by DFT, and not measured, in the plane-wave PAW program VASP 6.6.1, and is in the meta-GGA r²SCAN unless it's under another method's name. The cell has 72 sites, on the lattice of r²SCAN in our DFT code, with one mean-value k-point, a cutoff of 500 eV and the PAW files Cu_GW, N_GW_new, O_GW_new and Zn_GW. Each run began with a rough one in PBEsol. The form and spin that it starts from were the lowest at this charge in HSE06, in a search of many sites, shapes and spins in our DFT code, on an earlier build, in which this charge is stable for some Fermi levels. That leaves out states whose carrier spreads into the host's bands. Such a search misses a lower form in about 4% of cases. r²SCAN relaxed that start, and moved the light atom (N#1) by ±0.02 Å along three axes. The other force constants began as the perfect supercell's in r²SCAN, with guessed springs for new bonds. Those that a local mode needs were then calculated, by further moves along it, until at least 95% of it lay along calculated moves. That analysis is by our own code. To compare methods, the screened hybrid HSE06 and the GGAs PBEsol and RPBE were each set to relax the defect in that cell, and to move it there along the highest of those modes, up to three (only the highest of a degenerate set), allowing for a small change in their shape. All keep that one lattice. Each method's own would change its values. There is no dispersion term, spin–orbit coupling, temperature or zero-point expansion of the lattice.", "lab_check": "For modes of heavier atoms, r²SCAN passed a check against 45 measured lines in semiconductors, with none in an oxide. It found no mode for one. Its harmonic values of the rest were 2.0% off on average and 9% at worst, and its changes between defects in one host were 8% off, with the right sign in 269 of the 270 that were over 3%. HSE06 was about 2% off, and PBEsol and RPBE 3 to 4% too low. Over both H and heavier atoms, 45 isotope shifts were 4.6% off. Most of the measured lines were read in abstracts, reviews and tables, and no mode in a gap of the host's bands was among them.", "known_error": "In 95 defects in oxides, nitrides and other crystals with wide gaps, a cell of about twice this size changed local modes by 0.5% on average and 2.6% at most, but for one that relaxed otherwise. A 2×2×2 k-mesh changed those of about 120 defects by 0.2% on average and 3% at most. Harder PAW files at 950 eV changed 115 defects' modes by 0.5% on average and 7% at most. Moving every atom changed three defects' by at most 0.2%. A mode near a band's edge can count as local in one cell and not in another, and one can be missed if it's weakly localised, above all in a gap, or if it lies mostly on a displaced neighbour. Under 1,000 cm⁻¹ HSE06's values, which come from its forces, are now and then rough. ", "definitions": "A local mode here lies outside the perfect crystal's phonon bands (over 1% above their top, or in a gap and 2.5% clear of them), and has at least 30% of its kinetic energy on the light atoms and their neighbours. The defect's other atoms may have modes of their own, which are given apart, and only where they were calculated and lie over 2% above the bands. The point group is that of the atoms within about 3 Å of the defect, to 0.05 Å. Modes that it makes degenerate are given as one, at their mean, since the cell's shape and its k-points can split them, and can lower the point group too. Wavenumbers are harmonic unless they're called anharmonic, and are for each element's commonest isotope. Whether a mode shows in infrared absorption or Raman scattering isn't calculated. A light atom's force constants and own wavenumbers are with every other atom held, along its three principal axes, and aren't lines of a spectrum. Its quartiles are those of the wavenumbers among which its kinetic energy along that axis is shared once all atoms move. Inside the host's bands these are rough, since they rest mostly on the perfect crystal's force constants, and are no sharp lines. A small v is a vacancy.", "structure_in_r²SCAN": {"shape": "One N lies on a 4-fold site of O, with 1 Cu at 1.84 Å and 3 Zn at 1.95 to 1.97 Å. One Cu lies on a 4-fold site of Zn, with 1 N at 1.84 Å and 3 O at 1.94 to 2.04 Å. Those two atoms are 1.84 Å apart.", "point_group": "Cs", "atoms_Å": {"N#1": "0.000 0.000 0.000", "Cu#2": "-1.520 0.860 0.579", "Zn#3": "0.046 -0.019 -1.948", "Zn#4": "0.041 -1.855 0.649", "Zn#5": "1.633 0.895 0.642"}, "largest_force_left_eV/Å": 0.006}, "electrons_in_r²SCAN": {"net_spin_μB": 2, "moments_in_the_atoms'_spheres_μB": {"N#1": 0.46, "Cu#2": 0.74, "Zn#4": 0.05, "Zn#5": 0.05}, "least_gap_within_one_spin_at_the_k_point_eV": 0.45, "energies_of_other_net_spins_above_it_unrelaxed_eV": {"0 μB, with every electron paired (opposed spins weren't tried, and may lie lower)": 0.43, "4 μB": 2.05}}, "top_of_the_host's_phonon_bands_in_r²SCAN": "584 cm⁻¹, from the force constants of a perfect cell of 140 sites. Those lack the long-range field of the longest longitudinal optical waves, which may lie higher, or in a gap. Without that field a gap among the optical bands can also close, and a mode in it then isn't listed.", "local_modes": [{"r²SCAN_wavenumber_cm⁻¹": 607, "degeneracy": 1, "lies": "4% above the host's phonon bands, but so near them that the longest longitudinal optical waves, which the cell lacks, may reach it", "motion": "It mainly stretches Cu#2–N#1.", "shares_of_its_kinetic_energy": {"N#1": 0.82, "Cu#2": 0.08}, "moves_for_a_longest_of_1": {"N#1": "0.79 -0.45 -0.42", "Cu#2": "-0.12 0.07 0.04"}, "changes_of_bonds_with_those_moves": {"N#1–Cu#2": 1.14, "N#1–Zn#3": -0.48, "N#1–Zn#4": -0.31, "N#1–Zn#5": -0.32}, "direction_of_N#1's_move": "65° from the c axis", "isotopes_in_r²SCAN": [{"change": "¹⁵N in place of ¹⁴N at N#1", "wavenumber_cm⁻¹": 590, "shift_cm⁻¹": -16.6}], "by_method_cm⁻¹": {"r²SCAN": 607, "HSE06": 658, "PBEsol": 599, "RPBE": 607}, "methods'_range_as_%_of_their_mean": 9.6}], "light_atoms_in_r²SCAN": [{"atom": "N#1", "neighbours_Å": {"Cu#2": 1.839, "Zn#3": 1.949, "Zn#4": 1.965, "Zn#5": 1.97}, "principal_axes": [{"axis": "-0.78 0.45 0.42", "force_constant_eV/Å²": 16.6, "own_wavenumber_cm⁻¹": 568, "quartiles_cm⁻¹": [610, 610, 610]}, {"axis": "0.37 -0.21 0.91", "force_constant_eV/Å²": 12.8, "own_wavenumber_cm⁻¹": 499, "quartiles_cm⁻¹": [480, 530, 550]}, {"axis": "0.50 0.87 -0.01", "force_constant_eV/Å²": 12.5, "own_wavenumber_cm⁻¹": 492, "quartiles_cm⁻¹": [480, 520, 540]}]}], "bonds_by_method_Å": {"N#1–Cu#2": {"r²SCAN": 1.839, "HSE06": 1.811, "PBEsol": 1.838, "RPBE": 1.842}}, "host_crystal": {"primitive_cell_Å": ["3.2354 0.0000 0.0000", "-1.6177 2.8020 0.0000", "0.0000 0.0000 5.2115"], "supercell_matrices": {"72 sites": [[-1, -3, -1], [1, 3, -1], [3, 0, -1]]}}, "run_times": ["r²SCAN relaxation, force constants and local modes, in VASP, in the small cell (72 atoms): 6,531 s on 16 vCPUs (AMD EPYC).", "HSE06 relaxation and displacements, in VASP, in the small cell (72 atoms): 19,208 s on 32 vCPUs (Intel Xeon).", "PBEsol relaxation and displacements, in VASP, in the small cell (72 atoms): 779 s on 16 vCPUs (Intel Xeon).", "RPBE relaxation and displacements, in VASP, in the small cell (72 atoms): 865 s on 16 vCPUs (Intel Xeon).", "r²SCAN single point at another spin, in VASP, in the small cell, 2 runs (72 atoms): 204 to 374 s each on 16 vCPUs (AMD EPYC, Intel Xeon)."]}